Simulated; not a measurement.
{"property": "wetting of a surface by a metal: the energies of its first pseudomorphic layers", "metal": "Cu", "substrate": "Rh(110)", "series": ["Whole layers on Rh(110), by the metal", "Whole layers of Cu, by the substrate"], "slab": "The slab was cut from the bulk crystal, and its lowest 3 atoms are held. Its cell has 11 atoms.", "method": "Plane-wave PAW DFT, with a dipole correction, a 18×13 k-mesh shifted off Γ and 0.15 eV of Gaussian smearing, from which the energies are extrapolated to none. r²SCAN+rVV10 (cutoff 450 eV) chose the structures. PBEsol (420 eV), rev-vdW-DF2 (420 eV) and RPBE (420 eV) relaxed those again wherever they give a value, with no wider search. Each of these has its own lattice constant. In the DFT code each final energy had a search for lower electronic states with collinear spins, which doesn't try every magnetic order. There is no spin–orbit, zero-point or thermal term, and no vibrations were calculated. The free atom is in each method's lowest state, which needn't be the real atom's.", "search": "Each layer has one atom in the face's smallest cell. It was relaxed from each deep hollow of the best stack so far. The stacks of two and three were also built whole on the clean slab, with each layer in either of its two deepest places, and relaxed. Each method then relaxed the best again from a shifted start with no symmetry, while the other places may be saddles. The buried layer began as the first, with its atom and the substrate's top one swapped. The face's smallest cell allows nothing with a longer period, such as a slightly denser or looser layer, a dislocation, a ripple, or an alloy or antiferromagnetic order within a layer, any of which could lie lower. The clean face is unreconstructed too, which favours wetting where the real one reconstructs.", "definitions": "A layer's energy is the best stack's with it less the best without it, for each atom, over the unstrained bulk metal. If the first is negative, a whole layer is lower than large islands on this bare surface, so the metal wets it in equilibrium. If it's positive, this pseudomorphic layer alone doesn't wet.", "known_errors": "This method missed our own mark against measurements. In r²SCAN+rVV10 the first layer's sign gave the observed growth in 29 of 35 pairs, and wrongly said 'wets' in 1 and 'does not wet' in 5, while guessing that metals alone are wetted gets 29. Most of the latter misses are cobalt's. Real growth needn't be in equilibrium, and no nitride or carbide was among those pairs. On twelve of their own faces, metals' layers, which should be zero, were within 0.04 eV of it (about 1% of their cohesive energies). The smallest cell can hold a layer that isn't stable. ", "doubts": ["Some of these results are doubtful; see the notes after them."], "layers'_energies_over_the_bulk_metal_eV": {"layer 1": {"r²SCAN+rVV10": -0.34, "PBEsol": -0.39, "rev-vdW-DF2": -0.41, "RPBE": -0.35}, "layer 2": {"r²SCAN+rVV10": -0.03, "PBEsol": -0.02, "rev-vdW-DF2": -0.05, "RPBE": -0.05}, "layer 3": {"r²SCAN+rVV10": 0.07, "PBEsol": 0.07, "rev-vdW-DF2": 0.05, "RPBE": 0.04}}, "agreement_on_the_sign": {"layer 1": "all 4 methods agree", "layer 2": "too close to tell, as a value is within 0.04 eV of zero", "layer 3": "too close to tell, as a value is within 0.04 eV of zero"}, "first_layer's_change_of_the_surface_energy_J_per_m2": {"r²SCAN+rVV10": -0.54, "PBEsol": -0.61, "rev-vdW-DF2": -0.64, "RPBE": -0.53}, "first_layer's_binding_against_free_atoms_eV": {"r²SCAN+rVV10": 4.48, "PBEsol": 4.46, "rev-vdW-DF2": 4.01, "RPBE": 3.39}, "first_layer_buried_under_the_substrate's_top_layer_over_lying_on_it_eV": {"r²SCAN+rVV10": 0.53, "PBEsol": 0.64, "rev-vdW-DF2": 0.62, "RPBE": 0.53}, "free_atom's_unpaired_electrons": {"r²SCAN+rVV10": 1.0, "PBEsol": 1.0, "rev-vdW-DF2": 1.0, "RPBE": 1.0}, "bulk_metal_cohesive_energy_eV": {"r²SCAN+rVV10": 4.14, "PBEsol": 4.08, "rev-vdW-DF2": 3.6, "RPBE": 3.04}, "in_r²SCAN+rVV10": {"surface_cell_ang": [[2.679, 0.0], [0.0, 3.788]], "bulk_metal": "fcc, with a = 3.561 Å", "principal_strains_of_the_layers_percent": {"against its own fcc (110)": [6.4, 6.4]}, "clean_slab": {"work_function_eV": 4.58}, "with 1 layer": {"neighbours_beneath_from_the_first_layer_up": ["1 Rh at 2.53 Å and 4 Rh at 2.60 Å, and straight above Rh at a depth of 2.53 Å"], "bader_charges_from_the_first_layer_up_e": [0.14], "Hirshfeld_moments_from_the_first_layer_up_muB": [0.01], "top_layer's_d_band_centre_within_-10_to_8_eV_of_the_Fermi_level_eV": -2.11, "work_function_eV": 4.73, "atoms_ang": ["Rh 0.000 0.000 2.000", "Rh 1.339 1.894 3.339", "Rh 0.000 0.000 4.679", "Rh 1.339 1.894 6.033", "Rh 0.000 0.000 7.350", "Rh 1.339 1.894 8.695", "Rh 0.000 0.000 10.036", "Rh 1.339 1.894 11.363", "Rh 0.000 0.000 12.706", "Rh 1.339 1.894 14.024", "Rh 0.000 0.000 15.390", "Cu 1.339 1.894 16.553"]}, "with 2 layers": {"neighbours_beneath_from_the_first_layer_up": ["1 Rh at 2.66 Å and 4 Rh at 2.69 Å, and straight above Rh at a depth of 2.66 Å", "1 Rh at 2.43 Å and 4 Cu at 2.55 Å, and straight above Rh at a depth of 2.43 Å"], "bader_charges_from_the_first_layer_up_e": [0.09, 0.03], "Hirshfeld_moments_from_the_first_layer_up_muB": [0.0, 0.0], "top_layer's_d_band_centre_within_-10_to_8_eV_of_the_Fermi_level_eV": -2.2, "work_function_eV": 4.25, "atoms_ang": ["Rh 0.000 0.000 2.000", "Rh 1.339 1.894 3.339", "Rh 0.000 0.000 4.679", "Rh 1.339 1.894 6.035", "Rh -0.001 0.000 7.334", "Rh 1.338 1.894 8.694", "Rh -0.003 0.000 10.033", "Rh 1.336 1.894 11.345", "Rh -0.005 0.000 12.714", "Rh 1.333 1.894 14.057", "Rh -0.006 0.000 15.346", "Cu 1.333 1.894 16.716", "Cu 2.674 3.788 17.772"]}, "with 3 layers": {"neighbours_beneath_from_the_first_layer_up": ["1 Rh at 2.59 Å and 4 Rh at 2.64 Å, and straight above Rh at a depth of 2.59 Å", "1 Rh at 2.57 Å and 4 Cu at 2.66 Å, and straight above Rh at a depth of 2.57 Å", "1 Cu at 2.33 Å and 4 Cu at 2.54 Å, and straight above Cu at a depth of 2.33 Å"], "bader_charges_from_the_first_layer_up_e": [0.13, 0.03, -0.01], "Hirshfeld_moments_from_the_first_layer_up_muB": [0.01, 0.0, 0.0], "top_layer's_d_band_centre_within_-10_to_8_eV_of_the_Fermi_level_eV": -2.22, "work_function_eV": 4.54, "atoms_ang": ["Rh 0.000 0.000 2.000", "Rh 1.339 1.894 3.339", "Rh 0.000 0.000 4.679", "Rh 1.338 1.894 6.032", "Rh -0.002 0.000 7.348", "Rh 1.336 1.894 8.690", "Rh -0.004 0.000 10.034", "Rh 1.335 1.894 11.358", "Rh -0.005 0.000 12.700", "Rh 1.334 1.894 14.046", "Rh -0.006 0.000 15.370", "Cu 1.334 1.894 16.633", "Cu 2.675 3.788 17.941", "Cu 4.015 5.682 18.968"]}, "with the buried layer": {"top_atoms_ang": ["Rh 0.000 0.000 12.709", "Rh 1.339 1.894 14.040", "Cu 0.000 0.000 15.376", "Rh 1.339 1.894 16.524"]}}, "notes_on_the_results": {"doubts": ["The clean slab is magnetic in r²SCAN+rVV10, which may be an artefact, and the energies there include whatever of that magnetism the metal quenches."]}, "run_times": ["r²SCAN+rVV10 relaxation of a bulk metal in the DFT code, 2 runs (1 atoms): 8 to 9 s each on 8 vCPUs (AMD EPYC).", "r²SCAN+rVV10 relaxation of a clean slab (11 atoms): 296 s on 16 vCPUs (AMD EPYC).", "r²SCAN+rVV10 relaxation of whole layers, with the search for lower states, in the DFT code, 17 runs (12 to 14 atoms): 286 to 1,166 s each on 8 vCPUs (AMD EPYC, Intel Xeon).", "r²SCAN+rVV10 relaxation of whole layers from a shifted start, with no symmetry, in the DFT code, 6 runs (12 to 14 atoms): 127 to 207 s each on 8 vCPUs (AMD EPYC).", "PBEsol relaxation of a bulk metal in the DFT code, 2 runs (1 atoms): 7 to 8 s each on 8 vCPUs (AMD EPYC).", "PBEsol relaxation of a clean slab (11 atoms): 32 s on 16 vCPUs (AMD EPYC).", "PBEsol relaxation of whole layers, with the search for lower states, in the DFT code, 4 runs (12 to 14 atoms): 87 to 143 s each on 8 vCPUs (AMD EPYC).", "PBEsol relaxation of whole layers from a shifted start, with no symmetry, in the DFT code, 4 runs (12 to 14 atoms): 42 to 94 s each on 8 vCPUs (AMD EPYC, Intel Xeon).", "rev-vdW-DF2 relaxation of a bulk metal in the DFT code, 2 runs (1 atoms): 8 s each on 8 vCPUs (AMD EPYC).", "rev-vdW-DF2 relaxation of a clean slab (11 atoms): 38 s on 16 vCPUs (AMD EPYC).", "rev-vdW-DF2 relaxation of whole layers, with the search for lower states, in the DFT code, 4 runs (12 to 14 atoms): 108 to 179 s each on 8 vCPUs (AMD EPYC).", "rev-vdW-DF2 relaxation of whole layers from a shifted start, with no symmetry, in the DFT code, 4 runs (12 to 14 atoms): 44 to 97 s each on 8 vCPUs (AMD EPYC, Intel Xeon).", "RPBE relaxation of a bulk metal in the DFT code, 2 runs (1 atoms): 6 to 8 s each on 8 vCPUs (AMD EPYC).", "RPBE relaxation of a clean slab (11 atoms): 40 s on 16 vCPUs (AMD EPYC).", "RPBE relaxation of whole layers, with the search for lower states, in the DFT code, 4 runs (12 to 14 atoms): 129 to 160 s each on 8 vCPUs (AMD EPYC).", "RPBE relaxation of whole layers from a shifted start, with no symmetry, in the DFT code, 4 runs (12 to 14 atoms): 45 to 104 s each on 8 vCPUs (AMD EPYC).", "r²SCAN+rVV10 single point of a clean slab, with the search for lower states, in the DFT code (11 atoms): 188 s on 16 vCPUs (AMD EPYC).", "r²SCAN+rVV10 states of a free atom in the DFT code (1 atoms): 31 s on 8 vCPUs (AMD EPYC).", "PBEsol single point of a clean slab, with the search for lower states, in the DFT code (11 atoms): 56 s on 16 vCPUs (AMD EPYC).", "PBEsol states of a free atom in the DFT code (1 atoms): 11 s on 8 vCPUs (AMD EPYC).", "rev-vdW-DF2 single point of a clean slab, with the search for lower states, in the DFT code (11 atoms): 64 s on 16 vCPUs (AMD EPYC).", "rev-vdW-DF2 states of a free atom in the DFT code (1 atoms): 23 s on 8 vCPUs (AMD EPYC).", "RPBE single point of a clean slab, with the search for lower states, in the DFT code (11 atoms): 69 s on 16 vCPUs (AMD EPYC).", "RPBE states of a free atom in the DFT code (1 atoms): 11 s on 8 vCPUs (AMD EPYC)."]}